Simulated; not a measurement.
{"series": "incorporation of an adatom, as the crystal changes (dopant: C; face: (001)-2×1; cover: none)", "what_changes": "the crystal", "about": "These values are gathered from the members' own records, and the series may have further members that aren't given here. A pair of members is compared in the methods that have both. The methods disagree on it if two put it in opposite orders, each by more than any stated margin, and it's otherwise too close to tell if one is within that margin. Signs are counted likewise. A percentage is null where the mean size is within the margin. Agreement between methods doesn't show that they're right.", "quantities": [{"quantity": "the incorporation energy, in eV", "methods_and_checks": ["Plane-wave PAW DFT on slabs in the DFT code, with no zero-point terms. A learned potential proposed the structures, r²SCAN+rVV10 converged them, and any other method is a single point on those. This sort of energy hasn't been checked against measurements. RPBE has no dispersion term, so can put a state that dispersion binds, as it does a large adsorbed molecule, far too high. The methods' agreement is therefore also counted without it."], "members": [{"member": "Ge", "note": "Its own record lists a doubt.", "r²SCAN+rVV10": -0.8, "HSE06-D3(BJ)": -0.83, "rev-vdW-DF2": -0.87, "RPBE": -0.98}, {"member": "Si", "r²SCAN+rVV10": -0.66, "HSE06-D3(BJ)": -0.66, "rev-vdW-DF2": -0.64, "RPBE": -0.63}], "agreement": {"margin": 0.03, "all methods but RPBE": {"on_each_member's_sign": {"agree": 2, "disagree": 0}, "on_each_pair's_order": {"agree": 1, "disagree": 0}}, "all methods": {"on_each_member's_sign": {"agree": 2, "disagree": 0}, "on_each_pair's_order": {"agree": 1, "disagree": 0}}, "HSE06-D3(BJ) against r²SCAN+rVV10": {"on_each_member's_sign": {"agree": 2, "disagree": 0}, "on_each_pair's_order": {"agree": 1, "disagree": 0}, "mean_difference": -0.015, "mean_absolute_difference_as_percent_of_the_mean_size": 2.1, "mean_absolute_difference_in_changes_between_members_as_percent_of_their_mean_size": 21.4}, "rev-vdW-DF2 against r²SCAN+rVV10": {"on_each_member's_sign": {"agree": 2, "disagree": 0}, "on_each_pair's_order": {"agree": 1, "disagree": 0}, "mean_difference": -0.025, "mean_absolute_difference_as_percent_of_the_mean_size": 6.2, "mean_absolute_difference_in_changes_between_members_as_percent_of_their_mean_size": 64.3}, "RPBE against r²SCAN+rVV10": {"on_each_member's_sign": {"agree": 2, "disagree": 0}, "on_each_pair's_order": {"agree": 1, "disagree": 0}, "mean_difference": -0.075, "mean_absolute_difference_as_percent_of_the_mean_size": 14.4, "mean_absolute_difference_in_changes_between_members_as_percent_of_their_mean_size": 150.0}}}]}